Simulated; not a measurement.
{"series": "Selective deposition: each precursor on a layer of C₆H₆ [benzene] on bare Ru(0001)", "what_changes": "the precursor", "about": "These values are gathered from the members' own records, and the series may have further members that aren't given here. A pair of members is compared in the methods that have both. The methods disagree on it if two put it in opposite orders, each by more than any stated margin, and it's otherwise too close to tell if one is within that margin. Signs are counted likewise. A percentage is null where the mean size is within the margin. Agreement between methods doesn't show that they're right.", "quantities": [{"quantity": "the whole precursor's adsorption energy on the full layer, in eV", "methods_and_checks": ["Plane-wave PAW DFT on slabs in the DFT code. Learned potentials proposed the structures, r²SCAN+rVV10 converged them, and any other method is a single point on those. Energies have no zero-point terms. Each member has the fastest of its searched reactions, by transition-state theory at 250 °C and 10 Pa, so the sort can change along the series. A product can fall back until its by-product leaves, or until a further step uses it up, which is assumed to take a second. An H atom that splits off an arriving molecule on a metal is assumed not to return. The layer is one packing in a small periodic cell, on an ideal slab, and a missing molecule repeats in every cell. A real layer has a range of gaps, and boundaries and dirt, and can spread aside to make room. A co-reactant can also change it, as by hydrolysing a silane's remaining ligands. So these numbers don't say whether a real film grows. No barrier in a layer has been checked against a measurement. Forty cases on layers were searched again, from another seed and with twice the effort. In r²SCAN+rVV10, 76 bound states moved by 0.06 eV on average (5% of the binding), and three were lower by 0.2 to 0.9 eV. 126 reactions' tops moved by 0.15 eV (13% of their mean distance from the gas's level): 12 were lower by 0.2 to 1.3 eV, and 14 higher by 0.2 to 1.0. So the fastest rate at 250 °C moved over a hundredfold on 17 of 75 faces. Both searches share their potentials and their rules for sites, and can miss the same path. These are calculated steps on ideal slabs, and no forecast of whether or where a film grows, even where the methods agree. A rule that we built on such steps called 22 of 50 published cases of selective deposition rightly (44%), where always saying “no selectivity” gets 25."], "members": [{"member": "Hf(NMe₂)₄ [tetrakis(dimethylamido)hafnium]", "r²SCAN+rVV10": -0.85, "rev-vdW-DF2": -0.7, "optB88-vdW": -0.95}, {"member": "HfCl₄ [hafnium tetrachloride]", "r²SCAN+rVV10": -0.58, "rev-vdW-DF2": -0.44, "optB88-vdW": -0.6}, {"member": "HfCp(NMe₂)₃ [(cyclopentadienyl)tris(dimethylamido)hafnium]", "r²SCAN+rVV10": -0.83, "rev-vdW-DF2": -0.7, "optB88-vdW": -0.95}, {"member": "Ru(tmm)(CO)₃ [tricarbonyl(trimethylenemethane)ruthenium]", "r²SCAN+rVV10": -0.54, "rev-vdW-DF2": -0.43, "optB88-vdW": -0.62}, {"member": "RuO₄ [ruthenium tetroxide]", "r²SCAN+rVV10": -2.21, "rev-vdW-DF2": -1.54, "optB88-vdW": -1.71}]}, {"quantity": "the energy of the fastest reaction's top on the full layer, from the reactants, in eV"}, {"quantity": "the whole precursor's adsorption energy on the layer with one molecule missing, in eV", "methods_and_checks": ["Plane-wave PAW DFT on slabs in the DFT code. Learned potentials proposed the structures, r²SCAN+rVV10 converged them, and any other method is a single point on those. Energies have no zero-point terms. Each member has the fastest of its searched reactions, by transition-state theory at 250 °C and 10 Pa, so the sort can change along the series. A product can fall back until its by-product leaves, or until a further step uses it up, which is assumed to take a second. An H atom that splits off an arriving molecule on a metal is assumed not to return. The layer is one packing in a small periodic cell, on an ideal slab, and a missing molecule repeats in every cell. A real layer has a range of gaps, and boundaries and dirt, and can spread aside to make room. A co-reactant can also change it, as by hydrolysing a silane's remaining ligands. So these numbers don't say whether a real film grows. No barrier in a layer has been checked against a measurement. Forty cases on layers were searched again, from another seed and with twice the effort. In r²SCAN+rVV10, 76 bound states moved by 0.06 eV on average (5% of the binding), and three were lower by 0.2 to 0.9 eV. 126 reactions' tops moved by 0.15 eV (13% of their mean distance from the gas's level): 12 were lower by 0.2 to 1.3 eV, and 14 higher by 0.2 to 1.0. So the fastest rate at 250 °C moved over a hundredfold on 17 of 75 faces. Both searches share their potentials and their rules for sites, and can miss the same path. These are calculated steps on ideal slabs, and no forecast of whether or where a film grows, even where the methods agree. A rule that we built on such steps called 22 of 50 published cases of selective deposition rightly (44%), where always saying “no selectivity” gets 25."], "members": [{"member": "Hf(NMe₂)₄ [tetrakis(dimethylamido)hafnium]", "r²SCAN+rVV10": -1.09, "rev-vdW-DF2": -0.67, "optB88-vdW": -0.96}, {"member": "HfCl₄ [hafnium tetrachloride]", "r²SCAN+rVV10": -2.8, "rev-vdW-DF2": -2.31, "optB88-vdW": -2.38}, {"member": "HfCp(NMe₂)₃ [(cyclopentadienyl)tris(dimethylamido)hafnium]", "r²SCAN+rVV10": -1.54, "rev-vdW-DF2": -1.34, "optB88-vdW": -1.42}, {"member": "Ru(tmm)(CO)₃ [tricarbonyl(trimethylenemethane)ruthenium]", "r²SCAN+rVV10": -4.01, "rev-vdW-DF2": -3.5, "optB88-vdW": -3.44}, {"member": "RuO₄ [ruthenium tetroxide]", "r²SCAN+rVV10": -4.82, "rev-vdW-DF2": -4.22, "optB88-vdW": -4.37}]}, {"quantity": "the energy of the fastest reaction's top on the layer with one molecule missing, from the reactants, in eV"}]}